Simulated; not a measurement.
{"series": "Adsorption of compounds of Al on amorphous Al₂O₃ with 7.2 F per nm², beyond DFT", "what_changes": "the ligands", "about": "These values are gathered from the members' own records, and the series may have further members that aren't given here. A pair of members is compared in the methods that have both. The methods disagree on it if two put it in opposite orders, each by more than any stated margin, and it's otherwise too close to tell if one is within that margin. Signs are counted likewise. A percentage is null where the mean size is within the margin. Agreement between methods doesn't show that they're right.", "quantities": [{"quantity": "adsorption energy, in eV", "methods_and_checks": ["Plane-wave PAW DFT, with one adsorbate in a periodic slab's cell. A learned potential proposed the poses, r²SCAN+rVV10 relaxed the best, and the other functionals took its lowest structure, which they relaxed again on metals and left as it was elsewhere, so another form may be lower in them. Each value is for the lowest structure found in which the adsorbate stays whole, counted from the clean slab and the free adsorbate, and is negative for binding. A member that reacted in every start, or in effect in its lowest structure, is missing. Reactions weren't searched for and no barrier was calculated, so a member with no remark on a lower product may be only metastable too. Members can also differ in their cell, as each one's coverage shows, and unlike surfaces in their slab's thickness and in how fully they're ended. The methods beyond DFT are single points on r²SCAN+rVV10's structures. The RPA takes the whole slab and PBEsol's orbitals, and rSE adds renormalised single excitations. A CCSD(T)-corrected value is RPA+rSE's on the slab, or failing that r²SCAN+rVV10's, plus CCSD(T)'s difference from it on a capped cluster."], "members": [{"member": "AlCl3", "note": "0.9 per nm²; Al bonded to the surface's O at 1.78 Å, with 1 Al–O and 1 Al–F bonds of the slab opened, reaching below the outermost atoms; counted from a metastable form of the clean slab; counted from the monomer, though its vapour can be largely dimers; in r²SCAN+rVV10 its class is unchecked against measurements; in RPA+rSE its class is unchecked against measurements", "RPA+rSE": -2.42, "RPA": -2.26, "r²SCAN+rVV10": -2.58, "rev-vdW-DF2": -2.26, "RPBE-D3": -2.06, "HSE06-D3": -2.56, "ωB97M-V": -2.57}, {"member": "AlMe2Cl", "note": "0.9 per nm²; Al bonded to the surface's F at 1.84 Å, with 1 Al–F bond of the slab opened; counted from a metastable form of the clean slab; counted from the monomer, though its vapour can be largely dimers; in r²SCAN+rVV10 its class is unchecked against measurements; in RPA+rSE its class is unchecked against measurements", "RPA+rSE": -1.85, "RPA": -1.74, "r²SCAN+rVV10": -1.97, "rev-vdW-DF2": -1.78, "RPBE-D3": -1.72, "HSE06-D3": -2.0, "ωB97M-V": -1.96}, {"member": "AlMe3", "note": "0.9 per nm²; Al bonded to the surface's F at 1.81 Å, with 1 Al–C bond much stretched, with 1 Al–O and 1 Al–F bonds of the slab opened; counted from a metastable form of the clean slab; counted from the monomer, though its vapour can be largely dimers; the search also met a lower product of a reaction, at -2.04 eV in r²SCAN+rVV10; in r²SCAN+rVV10 its class is unchecked against measurements; its own record has a doubt; in RPA+rSE its class is unchecked against measurements", "RPA+rSE": -1.33, "RPA": -1.22, "r²SCAN+rVV10": -1.47, "rev-vdW-DF2": -1.33, "RPBE-D3": -1.32, "HSE06-D3": -1.47, "ωB97M-V": -1.44}], "agreement": {"margin": 0.05, "all methods": {"on_each_member's_sign": {"agree": 3, "disagree": 0}, "on_each_pair's_order": {"agree": 3, "disagree": 0}}, "RPA against RPA+rSE": {"on_each_member's_sign": {"agree": 3, "disagree": 0}, "on_each_pair's_order": {"agree": 3, "disagree": 0}, "mean_difference": 0.127, "mean_absolute_difference_as_percent_of_the_mean_size": 6.8, "mean_absolute_difference_in_changes_between_members_as_percent_of_their_mean_size": 4.6}, "r²SCAN+rVV10 against RPA+rSE": {"on_each_member's_sign": {"agree": 3, "disagree": 0}, "on_each_pair's_order": {"agree": 3, "disagree": 0}, "mean_difference": -0.14, "mean_absolute_difference_as_percent_of_the_mean_size": 7.5, "mean_absolute_difference_in_changes_between_members_as_percent_of_their_mean_size": 3.7}, "rev-vdW-DF2 against RPA+rSE": {"on_each_member's_sign": {"agree": 3, "disagree": 0}, "on_each_pair's_order": {"agree": 3, "disagree": 0}, "mean_difference": 0.0767, "mean_absolute_difference_as_percent_of_the_mean_size": 4.1, "mean_absolute_difference_in_changes_between_members_as_percent_of_their_mean_size": 14.7}, "RPBE-D3 against RPA+rSE": {"on_each_member's_sign": {"agree": 3, "disagree": 0}, "on_each_pair's_order": {"agree": 3, "disagree": 0}, "mean_difference": 0.167, "mean_absolute_difference_as_percent_of_the_mean_size": 8.9, "mean_absolute_difference_in_changes_between_members_as_percent_of_their_mean_size": 32.1}, "HSE06-D3 against RPA+rSE": {"on_each_member's_sign": {"agree": 3, "disagree": 0}, "on_each_pair's_order": {"agree": 3, "disagree": 0}, "mean_difference": -0.143, "mean_absolute_difference_as_percent_of_the_mean_size": 7.7, "mean_absolute_difference_in_changes_between_members_as_percent_of_their_mean_size": 0.9}, "ωB97M-V against RPA+rSE": {"on_each_member's_sign": {"agree": 3, "disagree": 0}, "on_each_pair's_order": {"agree": 3, "disagree": 0}, "mean_difference": -0.123, "mean_absolute_difference_as_percent_of_the_mean_size": 6.6, "mean_absolute_difference_in_changes_between_members_as_percent_of_their_mean_size": 3.7}}}]}